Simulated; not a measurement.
{"property": "nucleation of a metal on a surface: a small cluster, flat against heaped", "metal": "Ir", "atoms": 3, "substrate": "fluorinated α-Al₂O₃(0001), with 15.3 bridging F per nm²", "series": ["Ir clusters on fluorinated α-Al₂O₃(0001), with 15.3 bridging F per nm², by the number of atoms", "Clusters of 3 atoms on fluorinated α-Al₂O₃(0001), with 15.3 bridging F per nm², by the metal", "Clusters of 3 Ir atoms, by the substrate"], "slab": "The slab was cut from the bulk crystal, with 4 Al–O₃–Al layers, of which the lowest is held. Each outer Al and its three O were replaced by three F. Its back has the same ending, which is held too. Its cell has 126 atoms.", "method": "Plane-wave PAW DFT, with a dipole correction, a 2×2 k-mesh and 0.03 eV of Gaussian smearing, from which the energies are extrapolated to none. r²SCAN+rVV10 (cutoff 570 eV) chose the structures. PBEsol (510 eV) and rev-vdW-DF2 (510 eV) relaxed those again wherever they give a value, with no wider search. All are on r²SCAN+rVV10's lattice. In the DFT code each final energy had a search for lower electronic states with collinear spins, which doesn't try every magnetic order. There is no spin–orbit, zero-point or thermal term, and no vibrations were calculated. The free atom is in each method's lowest state, which needn't be the real atom's.", "search": "The learned potentials PET-MAD-S v1.6.0 and PET-OMat-S v1.0.0 (with D3) and a third one relaxed 370 random, grown and altered starts, and any that split or came within 4.3 Å of its periodic image was dropped. r²SCAN+rVV10 at 450 eV on a 1×1 k-mesh shifted off Γ began to relax 16 of their low structures, and went on with 6, of which 4 had the full settings. A potential also chose some of the relaxations' steps, but every structure here ends on DFT's own forces (at most 0.06 eV/Å, or 0.08 in the other relaxed methods).", "definitions": "A cluster is heaped if an atom sits on top of others, or stands over 1.2 Å above one and clearly further from the slab, so an upright one counts. Any other is called flat, and can be tilted, puckered or even three-dimensional. Either may be a saddle. One under which a bond of the slab has parted counts apart, as reacted. Reactions, alloying and defects weren't searched for. But for their difference, the energies are of the lower of flat and heaped, and a positive binding is a gain.", "known_errors": "This method missed our own marks against measurements. In r²SCAN+rVV10, dimers' binding on metals had a median error of 47% (0.09 eV; always guessing the measured median gives 34%), too strong in 6 of 14, with the right sign in 10 of 11 changes over 0.1 eV. Lone atoms' binding, nearly all on metals, had a median error of 26% (0.53 eV; always guessing the measured median gives 15%), too strong in 21 of 26, with the right sign in 48 of 62 changes over 0.1 eV. Whether the flat cluster of six is the lower gave the observed wetting in 50 of 59 pairs, and wrongly said 'wets' in 9 and 'does not wet' in 0, while guessing that metals alone are wetted gets 50. No nitride, silica or passivated face was among these. A search of twice the effort from another seed, on 25 random pairs of this sort, ended over 0.1 eV lower for 8 of 129 structures and as much higher for 1 (by at most 1.2 eV, or 11% of that one's binding against free atoms). It found 6 forms that the first hadn't, and missed 3. With a denser mesh (and a metal one layer thicker) or a wider sheet, the binding per atom of 12 clusters of four against free atoms moved by at most 0.09 eV (2%). Heaped less flat moved by at most 0.11 eV (10% of its mean size), but for one case whose new search missed the lowest heap, by 2.0 eV.", "energies_eV": {"heaped less flat, for the whole cluster (positive if flat is lower)": {"r²SCAN+rVV10": -0.2, "PBEsol": -0.21, "rev-vdW-DF2": -0.12}, "binding per atom, against lone adatoms": {"r²SCAN+rVV10": 2.64, "PBEsol": 3.38, "rev-vdW-DF2": 2.97}, "binding of the last atom, against a lone adatom": {"r²SCAN+rVV10": 3.86, "PBEsol": 4.67, "rev-vdW-DF2": 4.07}, "energy per atom over the bulk metal": {"r²SCAN+rVV10": 4.68, "PBEsol": 4.94, "rev-vdW-DF2": 4.57}, "binding per atom, against free atoms": {"r²SCAN+rVV10": 2.9, "PBEsol": 3.43, "rev-vdW-DF2": 3.14}}, "agreement_on_the_sign": {"heaped less flat, for the whole cluster (positive if flat is lower)": "all 3 methods agree", "binding per atom, against lone adatoms": "all 3 methods agree"}, "structures_in_r²SCAN+rVV10": {"surface_cell_ang": [[12.58, 0.0], [-6.29, 10.89]], "flat": {"shape": "planar", "raised_atoms": 0, "distances_between_neighbours_ang": [2.34, 2.34, 2.34], "each_atom's_nearest_in_the_slab_ang": ["F 3.45", "F 3.48", "F 3.45"], "heights_over_the_clean_slab's_highest_atom_but_H_ang": [3.16, 3.2, 3.16], "largest_move_of_a_slab_atom_but_H_ang": 0.03, "bader_charge_e": 0.07, "atoms'_Hirshfeld_moments_muB": [1.0, 1.0, 1.0], "moment_of_the_cell_muB": 3.0, "highest_filled_and_lowest_empty_level_on_the_mesh_from_the_vacuum_eV": [-4.93, -3.84], "binding_within_the_cluster_lifted_off_and_frozen_eV": 8.11, "binding_of_that_frozen_cluster_to_the_slab_eV": 0.39, "distance_to_its_periodic_image_ang": 10.5, "atoms_from_its_middle_ang": ["Ir 0.78 1.10 -0.01", "Ir 0.56 -1.23 0.03", "Ir -1.35 0.13 -0.02"], "nearest_slab_atoms_ang": ["F -0.48 1.47 -3.20", "F -1.05 -1.18 -3.20", "F 1.53 -0.34 -3.20", "F -2.98 1.23 -3.18", "F 2.57 1.94 -3.18", "F 0.41 -3.22 -3.18"]}, "heaped": {"shape": "planar", "raised_atoms": 2, "distances_between_neighbours_ang": [2.33, 2.35, 2.35], "each_atom's_nearest_in_the_slab_ang": ["F 2.55, F 2.56", "F 4.12", "F 4.11"], "heights_over_the_clean_slab's_highest_atom_but_H_ang": [2.03, 4.06, 4.01], "largest_move_of_a_slab_atom_but_H_ang": 0.04, "bader_charge_e": 0.02, "atoms'_Hirshfeld_moments_muB": [0.9, 1.0, 1.0], "moment_of_the_cell_muB": 3.0, "highest_filled_and_lowest_empty_level_on_the_mesh_from_the_vacuum_eV": [-4.52, -3.47], "binding_within_the_cluster_lifted_off_and_frozen_eV": 8.11, "binding_of_that_frozen_cluster_to_the_slab_eV": 0.59, "distance_to_its_periodic_image_ang": 10.3, "atoms_from_its_middle_ang": ["Ir 0.05 -0.24 -1.33", "Ir 1.14 0.21 0.69", "Ir -1.19 0.03 0.64"], "nearest_slab_atoms_ang": ["F 1.59 -0.37 -3.36", "F -1.39 -0.86 -3.36", "F -0.32 2.03 -3.39", "F 0.58 -2.65 -3.39"]}}, "lone_adatom": {"binding_against_the_free_atom_eV": {"r²SCAN+rVV10": 0.26, "PBEsol": 0.05, "rev-vdW-DF2": 0.17}, "in_r²SCAN+rVV10": {"each_atom's_nearest_in_the_slab_ang": ["F 3.01, F 3.01, F 3.02"], "heights_over_the_clean_slab's_highest_atom_but_H_ang": [2.43], "largest_move_of_a_slab_atom_but_H_ang": 0.01, "bader_charge_e": 0.04, "atoms'_Hirshfeld_moments_muB": [2.9], "moment_of_the_cell_muB": 3.0, "highest_filled_and_lowest_empty_level_on_the_mesh_from_the_vacuum_eV": [-5.2, -4.14]}}, "free_atom's_unpaired_electrons": {"r²SCAN+rVV10": 3.0, "PBEsol": 3.0, "rev-vdW-DF2": 3.0, "HSE06+D3(BJ)": 3.0}, "bulk_metal_cohesive_energy_eV": {"r²SCAN+rVV10": 7.58, "PBEsol": 8.38, "rev-vdW-DF2": 7.71}, "clean_slab_in_r²SCAN+rVV10": {"band_edges_from_the_vacuum_on_a_3x3_mesh_through_Gamma_eV": [-9.32, -1.61]}, "other_runs": "Those of the lone adatom, the clean slab and the other references are in this pair's record of two atoms, and each smaller cluster's in its own.", "run_times": ["relaxations with a learned potential, and not DFT, 4 runs (129 atoms): 1 to 19 s each on one shared H100.", "search for a cluster's structures on the learned potential PET-MAD-S v1.6.0 (129 atoms): 1,030 s on 8 vCPUs (AMD EPYC).", "search for a cluster's structures on the learned potential PET-OMat-S v1.0.0 (129 atoms): 541 s on 8 vCPUs (Intel Xeon).", "r²SCAN+rVV10 points of a first look at a cluster, in the DFT code, 7 runs (129 atoms): 244 to 750 s each on 8 vCPUs (AMD EPYC, AMD EPYC 9755, Intel Xeon).", "r²SCAN+rVV10 points of a first look at a cluster (first steps chosen on PET-MAD-S v1.6.0, corrected to them), in the DFT code, 6 runs (129 atoms): 249 to 1,227 s each on 8 vCPUs (AMD EPYC 9755, Intel Xeon).", "r²SCAN+rVV10 points of a first look at a cluster (first steps chosen on PET-OMat-S v1.0.0, corrected to them), in the DFT code, 3 runs (129 atoms): 360 to 576 s each on 8 vCPUs (AMD EPYC 9755, Intel Xeon).", "r²SCAN+rVV10 points that relax a cluster, in the DFT code, 3 runs (129 atoms): 153 to 288 s each on 8 vCPUs (AMD EPYC 9755).", "r²SCAN+rVV10 points that relax a cluster (first steps chosen on PET-OMat-S v1.0.0, corrected to them), in the DFT code (129 atoms): 134 s on 8 vCPUs (AMD EPYC 9755).", "r²SCAN+rVV10 points that relax a cluster (first steps chosen on PET-MAD-S v1.6.0, corrected to them), in the DFT code, 2 runs (129 atoms): 295 to 415 s each on 8 vCPUs (AMD EPYC 9755).", "r²SCAN+rVV10 points that relax a cluster, with the search for lower states, in the DFT code (129 atoms): 2,186 s on 16 vCPUs (AMD EPYC 9755).", "r²SCAN+rVV10 points that relax a cluster, with the search for lower states (first steps chosen on PET-OMat-S v1.0.0, corrected to them), in the DFT code (129 atoms): 1,508 s on 16 vCPUs (Intel Xeon).", "r²SCAN+rVV10 points that relax a cluster, with the search for lower states (first steps chosen on PET-MAD-S v1.6.0, corrected to them), in the DFT code, 2 runs (129 atoms): 1,040 to 1,304 s each on 16 vCPUs (AMD EPYC).", "PBEsol points that relax a cluster, with the search for lower states, in the DFT code (129 atoms): 621 s on 16 vCPUs (AMD EPYC 9755).", "rev-vdW-DF2 points that relax a cluster, with the search for lower states, in the DFT code (129 atoms): 701 s on 16 vCPUs (Intel Xeon 6975P-C).", "r²SCAN+rVV10 single points of a cluster lifted off its slab, with the search for lower states, in the DFT code, 2 runs (3 atoms): 267 to 342 s each on 8 vCPUs (AMD EPYC 9755).", "PBEsol points that relax a cluster, with the search for lower states (first steps chosen on PET-MAD-S v1.6.0, corrected to them), in the DFT code (129 atoms): 881 s on 16 vCPUs (AMD EPYC 9755).", "rev-vdW-DF2 points that relax a cluster, with the search for lower states (first steps chosen on PET-MAD-S v1.6.0, corrected to them), in the DFT code (129 atoms): 521 s on 16 vCPUs (AMD EPYC)."]}